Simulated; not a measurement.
{"series": "Thermal ALD from Ru(C6H6)(chd) and H2O", "what_changes": "the film or its face", "about": "These values are gathered from the members' own records, and the series may have further members that aren't given here. A pair of members is compared in the methods that have both. The methods disagree on it if two put it in opposite orders, each by more than any stated margin, and it's otherwise too close to tell if one is within that margin. Signs are counted likewise. A percentage is null where the mean size is within the margin. Agreement between methods doesn't show that they're right.", "quantities": [{"quantity": "the lowest temperature at which the film grows, limited or not, in K", "methods_and_checks": ["Our own mean-field simulations of thermal ALD on one face of the film, every 25 °C from 50 to 650 °C, with rate constants from plane-wave DFT: rev-vdW-DF2's structures and vibrations, and each functional's single points. Doses are 10 Pa of the precursor for 2 s and 100 Pa of each co-reactant for 10 s. optB88-vdW is close kin to rev-vdW-DF2, and RPBE has no dispersion, which can give a molecule a false barrier to landing. The model has only the film's own surface and buries free carbon only where a quantity says so, so it can miss the decomposition that ends a real window. It assumes that by-products never return, so that an uphill cycle can run, that a dose of Si or B limits itself, and that just one layer of a compound film can react in a cycle, and mixes freely. It also assumes that H and a co-reactant's own species don't crowd the precursor's, though in DFT's layers they do. Many windows rest on that, so a note gives rev-vdW-DF2's value with shared crowding where it differs. Each cycle has its own list of steps, whose choice can change a carbon-bearing precursor's growth hundreds of times, and decide whether there is any. A full layer can jam, since a step's products need their whole size in it, which can give a false lack of growth. Growth can be very sensitive to those sizes: making one residue 7% smaller cut one cycle's a hundredfold, and giving fragments that differ only in H their own sizes, in place of one, moved some onsets by over 200 K, in several functionals alike. Growth counts as the film's where it's near its composition, the precursor doesn't go on depositing with its residues, and no one foreign solid stays favoured, with over one atom a nm² of its foreign elements on the face, through all the doses (in unlimited growth, the precursor's) of the last cycle, or of most of the last ones where they swing. One usually is after some dose, so a real film may be impure. Growth doesn't count as self-limited where a longer dose of the precursor, or of a co-reactant with Al or Zn, was found to raise the deposit steeply, to several layers. All four functionals put every checked deposition from a halide, a carbonyl or RuO4 too far uphill, by about half of its enthalpy's mean size, so a lack of growth, or etching, may be false even where they agree. This model missed our pass mark against published processes (70% of each outcome right, and temperatures within 50 K, better than guessing their median and 75% in order). So did an earlier version, whose cases guided its changes. It ran at its own doses, on flat faces, and is fitted to no case, but wasn't built blind to any. Growth counted, self-limited or not, at any temperature that the paper tried, unless one foreign solid stayed favoured. The figures are rev-vdW-DF2's. Its new cases are too few for a pass. Of 6 processes that grew the metal, it grew it in 3, but all of those are just old cases with one more dose. In 6 that grew an oxide or a nitride, it grew no metal, but nothing else either. For 7 precursors, its temperatures of decomposition were a mean 219 K from the published ones (42% of the absolute temperature; +162 K with its sign), or 120 K (23%; +40 K) if their carbon can become graphite, against 85 K for guessing their median. Many of the published ones are only upper bounds, and one is disputed. On the old cases, which are no test of the changes, it grew the metal in 19 of the 24 that did (RPBE in 4, and rev-vdW-DF2 in 2 if every adsorbate crowds every other), and wrongly in 3 of the 11 that didn't. It was off by 78 K (16%; +58 K) in 18 lowest reported temperatures of growth, against 47 K for guessing, and by 267 K (50%; +255 K) in 8 of decomposition, or 126 K (24%; +37 K) with graphite, against 86 K. Temperatures outside 50 to 650 °C count as those ends, and without graphite 9 of the 15 precursors didn't decompose below 650 °C. Most of the processes that grew the metal burn the ligands of Ru, Rh or Ir, and none confirms the model's growth from a chloride, or of a silicide or an aluminide. The model also missed our pass mark on published processes for Co, Cu, Ni, Pt, W and four nitrides, with no silicide or aluminide among them. They were listed beforehand, but the model was then changed after runs on closely related cycles, and a few weren't calculated. In rev-vdW-DF2 it grew the metal in 13 of 15 that did (7 if every adsorbate crowds every other, and 4 in RPBE), though two of those were only a Cu precursor's own decomposition. The count stayed at 13 until more of nitrogen's steps were added, which made it 14, but that came after these results had been seen, so the gain is no test. It grew the metal in just 2 of 12 more that had been set aside as poorer tests. It grew a conducting nitride in 2 of 10 that did, and only from 450 °C. Of 28 that gave an oxide, another nitride or nothing, it wrongly grew the conductor in 11 (4 with that crowding), and nothing in 14. With O₂ or O₃ as the only co-reactant, all 12 processes of Co, Cu, Ni and W really gave oxides, but it gave the metal in 7. It was off by a mean 122 K (23% of the absolute temperature; +89 K with its sign) in 11 lowest reported temperatures of growth, most of all on the nitrides, against 79 K for guessing their median. In 11 temperatures of decomposition, many only bounds and none on Cu or Ni, it was off by 264 K (51%; +264 K), or 135 K (26%; +84 K) with graphite, against 66 K. Those figures count as 650 °C the 2 that didn't grow below that, and the 7 that didn't decompose (1 with graphite)."], "members": [{"member": "Ru(0001)", "note": "None up to 923 K in RPBE. Perhaps lower in r²SCAN+rVV10. With shared crowding, none. How much of it would form wasn't calculated. At 350 °C rev-vdW-DF2 favours solid C after Ru(C6H6)(chd), by 0.57 eV an atom; and RuO2 after H2O, by 0.18 eV an atom. The model keeps such atoms on top, for another dose to remove, so a real film may be less pure, or that solid. The precursor's carbon has no sink in the model's main runs, so any that stays shuts the face, and limits the growth by assumption. A lack of deposition by the precursor alone, or a window's upper end, is therefore no sign that it's stable. In the other limit, if its carbon can also become graphite with no barrier, which may be too easy, the precursor alone first goes on depositing at 50 °C in rev-vdW-DF2. Only bare C atoms and chains become graphite, so any other fragments can jam the face, and delay that by over 100 K. Growth counts as self-limited at 275 to 650 °C in rev-vdW-DF2; 300 to 650 °C in r²SCAN+rVV10; 275 to 650 °C in optB88-vdW, though it's unlimited at a lower temperature. Only thresholds tell the two apart, so it may still rise in step with the dose. ", "rev-vdW-DF2": 573.0, "optB88-vdW": 598.0}, {"member": "Ru(10-11)", "note": "None up to 923 K in RPBE. With shared crowding, none. How much of it would form wasn't calculated. At 350 °C rev-vdW-DF2 favours solid C after Ru(C6H6)(chd), by 0.49 eV an atom; and RuO2 after H2O, by 0.13 eV an atom. The model keeps such atoms on top, for another dose to remove, so a real film may be less pure, or that solid. The precursor's carbon has no sink in the model's main runs, so any that stays shuts the face, and limits the growth by assumption. A lack of deposition by the precursor alone, or a window's upper end, is therefore no sign that it's stable. In the other limit, if its carbon can also become graphite with no barrier, which may be too easy, the precursor alone first goes on depositing at 325 °C in rev-vdW-DF2. Only bare C atoms and chains become graphite, so any other fragments can jam the face, and delay that by over 100 K. Growth counts as self-limited at 325 to 650 °C in r²SCAN+rVV10, though it's unlimited at a lower temperature. Only thresholds tell the two apart, so it may still rise in step with the dose. ", "rev-vdW-DF2": 548.0, "r²SCAN+rVV10": 598.0, "optB88-vdW": 523.0}, {"member": "Ru(10-15)", "note": "With shared crowding, 598 K. At 300 °C rev-vdW-DF2 favours solid RuO2 after H2O, by 0.13 eV an atom. The model keeps such atoms on top, for another dose to remove, so a real film may be less pure, or that solid. In the model all sites are alike, and each fragment and top has the best place that was found, so on this face every site can act as the step's edge, and the terraces have no paths of their own. As the precursor lands, a ligand already lets go of much of its hold on the metal, so its binding includes that, and its first barriers aren't those of the whole molecule. Whether a search finds such a form is partly chance, and can make similar precursors' binding differ by over 2 eV. The precursor's carbon has no sink in the model's main runs, so any that stays shuts the face, and limits the growth by assumption. A lack of deposition by the precursor alone, or a window's upper end, is therefore no sign that it's stable. In the other limit, if its carbon can also become graphite with no barrier, which may be too easy, the precursor alone first goes on depositing at 300 °C in rev-vdW-DF2. Only bare C atoms and chains become graphite, so any other fragments can jam the face, and delay that by over 100 K. Growth counts as self-limited at 475 to 650 °C in rev-vdW-DF2; 500 to 650 °C in r²SCAN+rVV10; 425 to 650 °C in optB88-vdW; 650 °C in RPBE, though it's unlimited at a lower temperature. Only thresholds tell the two apart, so it may still rise in step with the dose.", "rev-vdW-DF2": 548.0, "r²SCAN+rVV10": 598.0, "optB88-vdW": 573.0, "RPBE": 448.0}]}, {"quantity": "the lowest temperature at which the precursor by itself goes on depositing its metal, or a carbide, nitride, oxide or phosphide of it, in K", "methods_and_checks": ["Our own mean-field simulations of thermal ALD on one face of the film, every 25 °C from 50 to 650 °C, with rate constants from plane-wave DFT: rev-vdW-DF2's structures and vibrations, and each functional's single points. Doses are 10 Pa of the precursor for 2 s and 100 Pa of each co-reactant for 10 s. optB88-vdW is close kin to rev-vdW-DF2, and RPBE has no dispersion, which can give a molecule a false barrier to landing. The model has only the film's own surface and buries free carbon only where a quantity says so, so it can miss the decomposition that ends a real window. It assumes that by-products never return, so that an uphill cycle can run, that a dose of Si or B limits itself, and that just one layer of a compound film can react in a cycle, and mixes freely. It also assumes that H and a co-reactant's own species don't crowd the precursor's, though in DFT's layers they do. Many windows rest on that, so a note gives rev-vdW-DF2's value with shared crowding where it differs. Each cycle has its own list of steps, whose choice can change a carbon-bearing precursor's growth hundreds of times, and decide whether there is any. A full layer can jam, since a step's products need their whole size in it, which can give a false lack of growth. Growth can be very sensitive to those sizes: making one residue 7% smaller cut one cycle's a hundredfold, and giving fragments that differ only in H their own sizes, in place of one, moved some onsets by over 200 K, in several functionals alike. Growth counts as the film's where it's near its composition, the precursor doesn't go on depositing with its residues, and no one foreign solid stays favoured, with over one atom a nm² of its foreign elements on the face, through all the doses (in unlimited growth, the precursor's) of the last cycle, or of most of the last ones where they swing. One usually is after some dose, so a real film may be impure. Growth doesn't count as self-limited where a longer dose of the precursor, or of a co-reactant with Al or Zn, was found to raise the deposit steeply, to several layers. All four functionals put every checked deposition from a halide, a carbonyl or RuO4 too far uphill, by about half of its enthalpy's mean size, so a lack of growth, or etching, may be false even where they agree. This model missed our pass mark against published processes (70% of each outcome right, and temperatures within 50 K, better than guessing their median and 75% in order). So did an earlier version, whose cases guided its changes. It ran at its own doses, on flat faces, and is fitted to no case, but wasn't built blind to any. Growth counted, self-limited or not, at any temperature that the paper tried, unless one foreign solid stayed favoured. The figures are rev-vdW-DF2's. Its new cases are too few for a pass. Of 6 processes that grew the metal, it grew it in 3, but all of those are just old cases with one more dose. In 6 that grew an oxide or a nitride, it grew no metal, but nothing else either. For 7 precursors, its temperatures of decomposition were a mean 219 K from the published ones (42% of the absolute temperature; +162 K with its sign), or 120 K (23%; +40 K) if their carbon can become graphite, against 85 K for guessing their median. Many of the published ones are only upper bounds, and one is disputed. On the old cases, which are no test of the changes, it grew the metal in 19 of the 24 that did (RPBE in 4, and rev-vdW-DF2 in 2 if every adsorbate crowds every other), and wrongly in 3 of the 11 that didn't. It was off by 78 K (16%; +58 K) in 18 lowest reported temperatures of growth, against 47 K for guessing, and by 267 K (50%; +255 K) in 8 of decomposition, or 126 K (24%; +37 K) with graphite, against 86 K. Temperatures outside 50 to 650 °C count as those ends, and without graphite 9 of the 15 precursors didn't decompose below 650 °C. Most of the processes that grew the metal burn the ligands of Ru, Rh or Ir, and none confirms the model's growth from a chloride, or of a silicide or an aluminide. The model also missed our pass mark on published processes for Co, Cu, Ni, Pt, W and four nitrides, with no silicide or aluminide among them. They were listed beforehand, but the model was then changed after runs on closely related cycles, and a few weren't calculated. In rev-vdW-DF2 it grew the metal in 13 of 15 that did (7 if every adsorbate crowds every other, and 4 in RPBE), though two of those were only a Cu precursor's own decomposition. The count stayed at 13 until more of nitrogen's steps were added, which made it 14, but that came after these results had been seen, so the gain is no test. It grew the metal in just 2 of 12 more that had been set aside as poorer tests. It grew a conducting nitride in 2 of 10 that did, and only from 450 °C. Of 28 that gave an oxide, another nitride or nothing, it wrongly grew the conductor in 11 (4 with that crowding), and nothing in 14. With O₂ or O₃ as the only co-reactant, all 12 processes of Co, Cu, Ni and W really gave oxides, but it gave the metal in 7. It was off by a mean 122 K (23% of the absolute temperature; +89 K with its sign) in 11 lowest reported temperatures of growth, most of all on the nitrides, against 79 K for guessing their median. In 11 temperatures of decomposition, many only bounds and none on Cu or Ni, it was off by 264 K (51%; +264 K), or 135 K (26%; +84 K) with graphite, against 66 K. Those figures count as 650 °C the 2 that didn't grow below that, and the 7 that didn't decompose (1 with graphite)."], "members": [{"member": "Ru(0001)", "note": "No temperature can be given in RPBE. Perhaps lower in rev-vdW-DF2, r²SCAN+rVV10 and optB88-vdW. The precursor's carbon has no sink in the model's main runs, so any that stays shuts the face, and limits the growth by assumption. A lack of deposition by the precursor alone, or a window's upper end, is therefore no sign that it's stable. In the other limit, if its carbon can also become graphite with no barrier, which may be too easy, the precursor alone first goes on depositing at 50 °C in rev-vdW-DF2. Only bare C atoms and chains become graphite, so any other fragments can jam the face, and delay that by over 100 K."}, {"member": "Ru(10-11)", "note": "No temperature can be given in rev-vdW-DF2, optB88-vdW and RPBE. The precursor's carbon has no sink in the model's main runs, so any that stays shuts the face, and limits the growth by assumption. A lack of deposition by the precursor alone, or a window's upper end, is therefore no sign that it's stable. In the other limit, if its carbon can also become graphite with no barrier, which may be too easy, the precursor alone first goes on depositing at 325 °C in rev-vdW-DF2. Only bare C atoms and chains become graphite, so any other fragments can jam the face, and delay that by over 100 K.", "r²SCAN+rVV10": 348.0}, {"member": "Ru(10-15)", "note": "No temperature can be given in rev-vdW-DF2, r²SCAN+rVV10, optB88-vdW and RPBE. In the model all sites are alike, and each fragment and top has the best place that was found, so on this face every site can act as the step's edge, and the terraces have no paths of their own. As the precursor lands, a ligand already lets go of much of its hold on the metal, so its binding includes that, and its first barriers aren't those of the whole molecule. Whether a search finds such a form is partly chance, and can make similar precursors' binding differ by over 2 eV. The precursor's carbon has no sink in the model's main runs, so any that stays shuts the face, and limits the growth by assumption. A lack of deposition by the precursor alone, or a window's upper end, is therefore no sign that it's stable. In the other limit, if its carbon can also become graphite with no barrier, which may be too easy, the precursor alone first goes on depositing at 300 °C in rev-vdW-DF2. Only bare C atoms and chains become graphite, so any other fragments can jam the face, and delay that by over 100 K."}]}, {"quantity": "the lowest temperature at which one dose of the precursor by itself leaves a C atom a nm² in broken ligands, in K", "methods_and_checks": ["Our own mean-field simulations of thermal ALD on one face of the film, every 25 °C from 50 to 650 °C, with rate constants from plane-wave DFT: rev-vdW-DF2's structures and vibrations, and each functional's single points. Doses are 10 Pa of the precursor for 2 s and 100 Pa of each co-reactant for 10 s. optB88-vdW is close kin to rev-vdW-DF2, and RPBE has no dispersion, which can give a molecule a false barrier to landing. The model has only the film's own surface and buries free carbon only where a quantity says so, so it can miss the decomposition that ends a real window. It assumes that by-products never return, so that an uphill cycle can run, that a dose of Si or B limits itself, and that just one layer of a compound film can react in a cycle, and mixes freely. It also assumes that H and a co-reactant's own species don't crowd the precursor's, though in DFT's layers they do. Many windows rest on that, so a note gives rev-vdW-DF2's value with shared crowding where it differs. Each cycle has its own list of steps, whose choice can change a carbon-bearing precursor's growth hundreds of times, and decide whether there is any. A full layer can jam, since a step's products need their whole size in it, which can give a false lack of growth. Growth can be very sensitive to those sizes: making one residue 7% smaller cut one cycle's a hundredfold, and giving fragments that differ only in H their own sizes, in place of one, moved some onsets by over 200 K, in several functionals alike. Growth counts as the film's where it's near its composition, the precursor doesn't go on depositing with its residues, and no one foreign solid stays favoured, with over one atom a nm² of its foreign elements on the face, through all the doses (in unlimited growth, the precursor's) of the last cycle, or of most of the last ones where they swing. One usually is after some dose, so a real film may be impure. Growth doesn't count as self-limited where a longer dose of the precursor, or of a co-reactant with Al or Zn, was found to raise the deposit steeply, to several layers. All four functionals put every checked deposition from a halide, a carbonyl or RuO4 too far uphill, by about half of its enthalpy's mean size, so a lack of growth, or etching, may be false even where they agree. This model missed our pass mark against published processes (70% of each outcome right, and temperatures within 50 K, better than guessing their median and 75% in order). So did an earlier version, whose cases guided its changes. It ran at its own doses, on flat faces, and is fitted to no case, but wasn't built blind to any. Growth counted, self-limited or not, at any temperature that the paper tried, unless one foreign solid stayed favoured. The figures are rev-vdW-DF2's. Its new cases are too few for a pass. Of 6 processes that grew the metal, it grew it in 3, but all of those are just old cases with one more dose. In 6 that grew an oxide or a nitride, it grew no metal, but nothing else either. For 7 precursors, its temperatures of decomposition were a mean 219 K from the published ones (42% of the absolute temperature; +162 K with its sign), or 120 K (23%; +40 K) if their carbon can become graphite, against 85 K for guessing their median. Many of the published ones are only upper bounds, and one is disputed. On the old cases, which are no test of the changes, it grew the metal in 19 of the 24 that did (RPBE in 4, and rev-vdW-DF2 in 2 if every adsorbate crowds every other), and wrongly in 3 of the 11 that didn't. It was off by 78 K (16%; +58 K) in 18 lowest reported temperatures of growth, against 47 K for guessing, and by 267 K (50%; +255 K) in 8 of decomposition, or 126 K (24%; +37 K) with graphite, against 86 K. Temperatures outside 50 to 650 °C count as those ends, and without graphite 9 of the 15 precursors didn't decompose below 650 °C. Most of the processes that grew the metal burn the ligands of Ru, Rh or Ir, and none confirms the model's growth from a chloride, or of a silicide or an aluminide. The model also missed our pass mark on published processes for Co, Cu, Ni, Pt, W and four nitrides, with no silicide or aluminide among them. They were listed beforehand, but the model was then changed after runs on closely related cycles, and a few weren't calculated. In rev-vdW-DF2 it grew the metal in 13 of 15 that did (7 if every adsorbate crowds every other, and 4 in RPBE), though two of those were only a Cu precursor's own decomposition. The count stayed at 13 until more of nitrogen's steps were added, which made it 14, but that came after these results had been seen, so the gain is no test. It grew the metal in just 2 of 12 more that had been set aside as poorer tests. It grew a conducting nitride in 2 of 10 that did, and only from 450 °C. Of 28 that gave an oxide, another nitride or nothing, it wrongly grew the conductor in 11 (4 with that crowding), and nothing in 14. With O₂ or O₃ as the only co-reactant, all 12 processes of Co, Cu, Ni and W really gave oxides, but it gave the metal in 7. It was off by a mean 122 K (23% of the absolute temperature; +89 K with its sign) in 11 lowest reported temperatures of growth, most of all on the nitrides, against 79 K for guessing their median. In 11 temperatures of decomposition, many only bounds and none on Cu or Ni, it was off by 264 K (51%; +264 K), or 135 K (26%; +84 K) with graphite, against 66 K. Those figures count as 650 °C the 2 that didn't grow below that, and the 7 that didn't decompose (1 with graphite)."], "members": [{"member": "Ru(0001)", "note": "None up to 923 K in RPBE. Perhaps lower in rev-vdW-DF2, r²SCAN+rVV10 and optB88-vdW. The precursor's carbon has no sink in the model's main runs, so any that stays shuts the face, and limits the growth by assumption. A lack of deposition by the precursor alone, or a window's upper end, is therefore no sign that it's stable. In the other limit, if its carbon can also become graphite with no barrier, which may be too easy, the precursor alone first goes on depositing at 50 °C in rev-vdW-DF2. Only bare C atoms and chains become graphite, so any other fragments can jam the face, and delay that by over 100 K."}, {"member": "Ru(10-11)", "note": "None up to 923 K in RPBE. Perhaps lower in rev-vdW-DF2, r²SCAN+rVV10 and optB88-vdW. The precursor's carbon has no sink in the model's main runs, so any that stays shuts the face, and limits the growth by assumption. A lack of deposition by the precursor alone, or a window's upper end, is therefore no sign that it's stable. In the other limit, if its carbon can also become graphite with no barrier, which may be too easy, the precursor alone first goes on depositing at 325 °C in rev-vdW-DF2. Only bare C atoms and chains become graphite, so any other fragments can jam the face, and delay that by over 100 K."}, {"member": "Ru(10-15)", "note": "Perhaps lower in rev-vdW-DF2, r²SCAN+rVV10 and optB88-vdW. In the model all sites are alike, and each fragment and top has the best place that was found, so on this face every site can act as the step's edge, and the terraces have no paths of their own. As the precursor lands, a ligand already lets go of much of its hold on the metal, so its binding includes that, and its first barriers aren't those of the whole molecule. Whether a search finds such a form is partly chance, and can make similar precursors' binding differ by over 2 eV. The precursor's carbon has no sink in the model's main runs, so any that stays shuts the face, and limits the growth by assumption. A lack of deposition by the precursor alone, or a window's upper end, is therefore no sign that it's stable. In the other limit, if its carbon can also become graphite with no barrier, which may be too easy, the precursor alone first goes on depositing at 300 °C in rev-vdW-DF2. Only bare C atoms and chains become graphite, so any other fragments can jam the face, and delay that by over 100 K.", "RPBE": 373.0}]}, {"quantity": "the lowest temperature at which the precursor by itself goes on depositing if its carbon can also become graphite with no barrier, in K", "methods_and_checks": ["Our own mean-field simulations of thermal ALD on one face of the film, every 25 °C from 50 to 650 °C, with rate constants from plane-wave DFT: rev-vdW-DF2's structures and vibrations, and each functional's single points. Doses are 10 Pa of the precursor for 2 s and 100 Pa of each co-reactant for 10 s. optB88-vdW is close kin to rev-vdW-DF2, and RPBE has no dispersion, which can give a molecule a false barrier to landing. The model has only the film's own surface and buries free carbon only where a quantity says so, so it can miss the decomposition that ends a real window. It assumes that by-products never return, so that an uphill cycle can run, that a dose of Si or B limits itself, and that just one layer of a compound film can react in a cycle, and mixes freely. It also assumes that H and a co-reactant's own species don't crowd the precursor's, though in DFT's layers they do. Many windows rest on that, so a note gives rev-vdW-DF2's value with shared crowding where it differs. Each cycle has its own list of steps, whose choice can change a carbon-bearing precursor's growth hundreds of times, and decide whether there is any. A full layer can jam, since a step's products need their whole size in it, which can give a false lack of growth. Growth can be very sensitive to those sizes: making one residue 7% smaller cut one cycle's a hundredfold, and giving fragments that differ only in H their own sizes, in place of one, moved some onsets by over 200 K, in several functionals alike. Growth counts as the film's where it's near its composition, the precursor doesn't go on depositing with its residues, and no one foreign solid stays favoured, with over one atom a nm² of its foreign elements on the face, through all the doses (in unlimited growth, the precursor's) of the last cycle, or of most of the last ones where they swing. One usually is after some dose, so a real film may be impure. Growth doesn't count as self-limited where a longer dose of the precursor, or of a co-reactant with Al or Zn, was found to raise the deposit steeply, to several layers. All four functionals put every checked deposition from a halide, a carbonyl or RuO4 too far uphill, by about half of its enthalpy's mean size, so a lack of growth, or etching, may be false even where they agree. This model missed our pass mark against published processes (70% of each outcome right, and temperatures within 50 K, better than guessing their median and 75% in order). So did an earlier version, whose cases guided its changes. It ran at its own doses, on flat faces, and is fitted to no case, but wasn't built blind to any. Growth counted, self-limited or not, at any temperature that the paper tried, unless one foreign solid stayed favoured. The figures are rev-vdW-DF2's. Its new cases are too few for a pass. Of 6 processes that grew the metal, it grew it in 3, but all of those are just old cases with one more dose. In 6 that grew an oxide or a nitride, it grew no metal, but nothing else either. For 7 precursors, its temperatures of decomposition were a mean 219 K from the published ones (42% of the absolute temperature; +162 K with its sign), or 120 K (23%; +40 K) if their carbon can become graphite, against 85 K for guessing their median. Many of the published ones are only upper bounds, and one is disputed. On the old cases, which are no test of the changes, it grew the metal in 19 of the 24 that did (RPBE in 4, and rev-vdW-DF2 in 2 if every adsorbate crowds every other), and wrongly in 3 of the 11 that didn't. It was off by 78 K (16%; +58 K) in 18 lowest reported temperatures of growth, against 47 K for guessing, and by 267 K (50%; +255 K) in 8 of decomposition, or 126 K (24%; +37 K) with graphite, against 86 K. Temperatures outside 50 to 650 °C count as those ends, and without graphite 9 of the 15 precursors didn't decompose below 650 °C. Most of the processes that grew the metal burn the ligands of Ru, Rh or Ir, and none confirms the model's growth from a chloride, or of a silicide or an aluminide. The model also missed our pass mark on published processes for Co, Cu, Ni, Pt, W and four nitrides, with no silicide or aluminide among them. They were listed beforehand, but the model was then changed after runs on closely related cycles, and a few weren't calculated. In rev-vdW-DF2 it grew the metal in 13 of 15 that did (7 if every adsorbate crowds every other, and 4 in RPBE), though two of those were only a Cu precursor's own decomposition. The count stayed at 13 until more of nitrogen's steps were added, which made it 14, but that came after these results had been seen, so the gain is no test. It grew the metal in just 2 of 12 more that had been set aside as poorer tests. It grew a conducting nitride in 2 of 10 that did, and only from 450 °C. Of 28 that gave an oxide, another nitride or nothing, it wrongly grew the conductor in 11 (4 with that crowding), and nothing in 14. With O₂ or O₃ as the only co-reactant, all 12 processes of Co, Cu, Ni and W really gave oxides, but it gave the metal in 7. It was off by a mean 122 K (23% of the absolute temperature; +89 K with its sign) in 11 lowest reported temperatures of growth, most of all on the nitrides, against 79 K for guessing their median. In 11 temperatures of decomposition, many only bounds and none on Cu or Ni, it was off by 264 K (51%; +264 K), or 135 K (26%; +84 K) with graphite, against 66 K. Those figures count as 650 °C the 2 that didn't grow below that, and the 7 that didn't decompose (1 with graphite)."], "members": [{"member": "Ru(0001)", "note": "No temperature can be given in RPBE. Perhaps lower in rev-vdW-DF2, r²SCAN+rVV10 and optB88-vdW. The precursor's carbon has no sink in the model's main runs, so any that stays shuts the face, and limits the growth by assumption. A lack of deposition by the precursor alone, or a window's upper end, is therefore no sign that it's stable. In the other limit, if its carbon can also become graphite with no barrier, which may be too easy, the precursor alone first goes on depositing at 50 °C in rev-vdW-DF2. Only bare C atoms and chains become graphite, so any other fragments can jam the face, and delay that by over 100 K."}, {"member": "Ru(10-11)", "note": "No temperature can be given in RPBE. The precursor's carbon has no sink in the model's main runs, so any that stays shuts the face, and limits the growth by assumption. A lack of deposition by the precursor alone, or a window's upper end, is therefore no sign that it's stable. In the other limit, if its carbon can also become graphite with no barrier, which may be too easy, the precursor alone first goes on depositing at 325 °C in rev-vdW-DF2. Only bare C atoms and chains become graphite, so any other fragments can jam the face, and delay that by over 100 K.", "rev-vdW-DF2": 598.0, "r²SCAN+rVV10": 348.0, "optB88-vdW": 573.0}, {"member": "Ru(10-15)", "note": "In the model all sites are alike, and each fragment and top has the best place that was found, so on this face every site can act as the step's edge, and the terraces have no paths of their own. As the precursor lands, a ligand already lets go of much of its hold on the metal, so its binding includes that, and its first barriers aren't those of the whole molecule. Whether a search finds such a form is partly chance, and can make similar precursors' binding differ by over 2 eV. The precursor's carbon has no sink in the model's main runs, so any that stays shuts the face, and limits the growth by assumption. A lack of deposition by the precursor alone, or a window's upper end, is therefore no sign that it's stable. In the other limit, if its carbon can also become graphite with no barrier, which may be too easy, the precursor alone first goes on depositing at 300 °C in rev-vdW-DF2. Only bare C atoms and chains become graphite, so any other fragments can jam the face, and delay that by over 100 K.", "rev-vdW-DF2": 573.0, "r²SCAN+rVV10": 623.0, "optB88-vdW": 573.0, "RPBE": 498.0}]}, {"quantity": "the width of the film's window of self-limited growth up to 400 °C, in K (25 for each temperature in it)", "methods_and_checks": ["Our own mean-field simulations of thermal ALD on one face of the film, every 25 °C from 50 to 650 °C, with rate constants from plane-wave DFT: rev-vdW-DF2's structures and vibrations, and each functional's single points. Doses are 10 Pa of the precursor for 2 s and 100 Pa of each co-reactant for 10 s. optB88-vdW is close kin to rev-vdW-DF2, and RPBE has no dispersion, which can give a molecule a false barrier to landing. The model has only the film's own surface and buries free carbon only where a quantity says so, so it can miss the decomposition that ends a real window. It assumes that by-products never return, so that an uphill cycle can run, that a dose of Si or B limits itself, and that just one layer of a compound film can react in a cycle, and mixes freely. It also assumes that H and a co-reactant's own species don't crowd the precursor's, though in DFT's layers they do. Many windows rest on that, so a note gives rev-vdW-DF2's value with shared crowding where it differs. Each cycle has its own list of steps, whose choice can change a carbon-bearing precursor's growth hundreds of times, and decide whether there is any. A full layer can jam, since a step's products need their whole size in it, which can give a false lack of growth. Growth can be very sensitive to those sizes: making one residue 7% smaller cut one cycle's a hundredfold, and giving fragments that differ only in H their own sizes, in place of one, moved some onsets by over 200 K, in several functionals alike. Growth counts as the film's where it's near its composition, the precursor doesn't go on depositing with its residues, and no one foreign solid stays favoured, with over one atom a nm² of its foreign elements on the face, through all the doses (in unlimited growth, the precursor's) of the last cycle, or of most of the last ones where they swing. One usually is after some dose, so a real film may be impure. Growth doesn't count as self-limited where a longer dose of the precursor, or of a co-reactant with Al or Zn, was found to raise the deposit steeply, to several layers. All four functionals put every checked deposition from a halide, a carbonyl or RuO4 too far uphill, by about half of its enthalpy's mean size, so a lack of growth, or etching, may be false even where they agree. This model missed our pass mark against published processes (70% of each outcome right, and temperatures within 50 K, better than guessing their median and 75% in order). So did an earlier version, whose cases guided its changes. It ran at its own doses, on flat faces, and is fitted to no case, but wasn't built blind to any. Growth counted, self-limited or not, at any temperature that the paper tried, unless one foreign solid stayed favoured. The figures are rev-vdW-DF2's. Its new cases are too few for a pass. Of 6 processes that grew the metal, it grew it in 3, but all of those are just old cases with one more dose. In 6 that grew an oxide or a nitride, it grew no metal, but nothing else either. For 7 precursors, its temperatures of decomposition were a mean 219 K from the published ones (42% of the absolute temperature; +162 K with its sign), or 120 K (23%; +40 K) if their carbon can become graphite, against 85 K for guessing their median. Many of the published ones are only upper bounds, and one is disputed. On the old cases, which are no test of the changes, it grew the metal in 19 of the 24 that did (RPBE in 4, and rev-vdW-DF2 in 2 if every adsorbate crowds every other), and wrongly in 3 of the 11 that didn't. It was off by 78 K (16%; +58 K) in 18 lowest reported temperatures of growth, against 47 K for guessing, and by 267 K (50%; +255 K) in 8 of decomposition, or 126 K (24%; +37 K) with graphite, against 86 K. Temperatures outside 50 to 650 °C count as those ends, and without graphite 9 of the 15 precursors didn't decompose below 650 °C. Most of the processes that grew the metal burn the ligands of Ru, Rh or Ir, and none confirms the model's growth from a chloride, or of a silicide or an aluminide. The model also missed our pass mark on published processes for Co, Cu, Ni, Pt, W and four nitrides, with no silicide or aluminide among them. They were listed beforehand, but the model was then changed after runs on closely related cycles, and a few weren't calculated. In rev-vdW-DF2 it grew the metal in 13 of 15 that did (7 if every adsorbate crowds every other, and 4 in RPBE), though two of those were only a Cu precursor's own decomposition. The count stayed at 13 until more of nitrogen's steps were added, which made it 14, but that came after these results had been seen, so the gain is no test. It grew the metal in just 2 of 12 more that had been set aside as poorer tests. It grew a conducting nitride in 2 of 10 that did, and only from 450 °C. Of 28 that gave an oxide, another nitride or nothing, it wrongly grew the conductor in 11 (4 with that crowding), and nothing in 14. With O₂ or O₃ as the only co-reactant, all 12 processes of Co, Cu, Ni and W really gave oxides, but it gave the metal in 7. It was off by a mean 122 K (23% of the absolute temperature; +89 K with its sign) in 11 lowest reported temperatures of growth, most of all on the nitrides, against 79 K for guessing their median. In 11 temperatures of decomposition, many only bounds and none on Cu or Ni, it was off by 264 K (51%; +264 K), or 135 K (26%; +84 K) with graphite, against 66 K. Those figures count as 650 °C the 2 that didn't grow below that, and the 7 that didn't decompose (1 with graphite)."], "members": [{"member": "Ru(0001)", "note": "With shared crowding, 0 K. The precursor's own deposition leaves 0 K of rev-vdW-DF2's window if its carbon can also become graphite with no barrier. At 350 °C rev-vdW-DF2 favours solid C after Ru(C6H6)(chd), by 0.57 eV an atom; and RuO2 after H2O, by 0.18 eV an atom. The model keeps such atoms on top, for another dose to remove, so a real film may be less pure, or that solid. The precursor's carbon has no sink in the model's main runs, so any that stays shuts the face, and limits the growth by assumption. A lack of deposition by the precursor alone, or a window's upper end, is therefore no sign that it's stable. In the other limit, if its carbon can also become graphite with no barrier, which may be too easy, the precursor alone first goes on depositing at 50 °C in rev-vdW-DF2. Only bare C atoms and chains become graphite, so any other fragments can jam the face, and delay that by over 100 K. Growth counts as self-limited at 275 to 650 °C in rev-vdW-DF2; 300 to 650 °C in r²SCAN+rVV10; 275 to 650 °C in optB88-vdW, though it's unlimited at a lower temperature. Only thresholds tell the two apart, so it may still rise in step with the dose. ", "rev-vdW-DF2": 125.0, "r²SCAN+rVV10": 75.0, "optB88-vdW": 100.0, "RPBE": 0.0}, {"member": "Ru(10-11)", "note": "With shared crowding, 0 K. The precursor's own deposition leaves 50 K of rev-vdW-DF2's window if its carbon can also become graphite with no barrier. At 350 °C rev-vdW-DF2 favours solid C after Ru(C6H6)(chd), by 0.49 eV an atom; and RuO2 after H2O, by 0.13 eV an atom. The model keeps such atoms on top, for another dose to remove, so a real film may be less pure, or that solid. The precursor's carbon has no sink in the model's main runs, so any that stays shuts the face, and limits the growth by assumption. A lack of deposition by the precursor alone, or a window's upper end, is therefore no sign that it's stable. In the other limit, if its carbon can also become graphite with no barrier, which may be too easy, the precursor alone first goes on depositing at 325 °C in rev-vdW-DF2. Only bare C atoms and chains become graphite, so any other fragments can jam the face, and delay that by over 100 K. Growth counts as self-limited at 325 to 650 °C in r²SCAN+rVV10, though it's unlimited at a lower temperature. Only thresholds tell the two apart, so it may still rise in step with the dose. ", "rev-vdW-DF2": 150.0, "r²SCAN+rVV10": 100.0, "optB88-vdW": 175.0, "RPBE": 0.0}, {"member": "Ru(10-15)", "note": "At 300 °C rev-vdW-DF2 favours solid RuO2 after H2O, by 0.13 eV an atom. The model keeps such atoms on top, for another dose to remove, so a real film may be less pure, or that solid. In the model all sites are alike, and each fragment and top has the best place that was found, so on this face every site can act as the step's edge, and the terraces have no paths of their own. As the precursor lands, a ligand already lets go of much of its hold on the metal, so its binding includes that, and its first barriers aren't those of the whole molecule. Whether a search finds such a form is partly chance, and can make similar precursors' binding differ by over 2 eV. The precursor's carbon has no sink in the model's main runs, so any that stays shuts the face, and limits the growth by assumption. A lack of deposition by the precursor alone, or a window's upper end, is therefore no sign that it's stable. In the other limit, if its carbon can also become graphite with no barrier, which may be too easy, the precursor alone first goes on depositing at 300 °C in rev-vdW-DF2. Only bare C atoms and chains become graphite, so any other fragments can jam the face, and delay that by over 100 K. Growth counts as self-limited at 475 to 650 °C in rev-vdW-DF2; 500 to 650 °C in r²SCAN+rVV10; 425 to 650 °C in optB88-vdW; 650 °C in RPBE, though it's unlimited at a lower temperature. Only thresholds tell the two apart, so it may still rise in step with the dose.", "rev-vdW-DF2": 50.0, "r²SCAN+rVV10": 50.0, "optB88-vdW": 25.0, "RPBE": 175.0}], "agreement": {"margin": 25.0, "all methods but RPBE": {"on_each_member's_sign": {"agree": 2, "disagree": 0, "too_close_to_tell": 1}, "on_each_pair's_order": {"agree": 1, "disagree": 0, "too_close_to_tell": 2}}, "all methods": {"on_each_member's_sign": {"agree": 0, "disagree": 0, "too_close_to_tell": 3}, "on_each_pair's_order": {"agree": 0, "disagree": 2, "too_close_to_tell": 1}}, "r²SCAN+rVV10 against rev-vdW-DF2": {"on_each_member's_sign": {"agree": 3, "disagree": 0}, "on_each_pair's_order": {"agree": 1, "disagree": 0, "too_close_to_tell": 2}, "mean_difference": -33.3, "mean_absolute_difference_as_percent_of_the_mean_size": 30.8, "mean_absolute_difference_in_changes_between_members_as_percent_of_their_mean_size": 50.0}, "optB88-vdW against rev-vdW-DF2": {"on_each_member's_sign": {"agree": 2, "disagree": 0, "too_close_to_tell": 1}, "on_each_pair's_order": {"agree": 2, "disagree": 0, "too_close_to_tell": 1}, "mean_difference": -8.33, "mean_absolute_difference_as_percent_of_the_mean_size": 23.1, "mean_absolute_difference_in_changes_between_members_as_percent_of_their_mean_size": 50.0}, "RPBE against rev-vdW-DF2": {"on_each_member's_sign": {"agree": 1, "disagree": 0, "too_close_to_tell": 2}, "on_each_pair's_order": {"agree": 0, "disagree": 2, "too_close_to_tell": 1}, "mean_difference": -50.0, "mean_absolute_difference_as_percent_of_the_mean_size": 123.1, "mean_absolute_difference_in_changes_between_members_as_percent_of_their_mean_size": 275.0}}}]}